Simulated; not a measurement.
{"material": "Cmce BaSiN₂(010) on Fm-3m SrO(100)", "family": "junctions of semiconductors and insulators", "design": {"substrate": "SrO", "film": "BaSiN2", "fit": 1}, "method": "One abrupt interface between two stoichiometric slabs in vacuum, at 0 K, with the film strained to the substrate. Indices are on the axes of each space group's standard setting. Each crystal was relaxed beforehand in r²SCAN+rVV10 in VASP. The learned potential PET-MAD ranked its faces and endings, and with D3 chose the arrangement, and but for magnetic metals and some other magnets set the film's thinning and inner displacements and each slab's far face, which DFT holds as they are. r²SCAN+rVV10 in our DFT code (PAW, 480 eV, dipole correction) relaxed up to 6 Å on each side of the interface, and the same atoms of each slab alone, for up to three pairs of endings. The values are those of the pair with the highest work of separation less the cost of its two cuts, which is the potential's less what the bare slabs gain in DFT. Band edges are those of the unstrained bulk crystals in HSE06, plus any spin–orbit shift from r²SCAN in VASP, lined up by the atoms' potentials in each slab's middle, and followed to the interface along any field there.", "check_against_measurements": {"summary": "The valence offsets were compared with published measurements on 103 pairs, whatever face was measured, and the conduction offsets on 40, many of them derived from measured gaps. They were 0.91 and 0.93 eV off (root mean square). Half of the valence offsets were within 0.38 eV, but 19 missed by over 1 eV, and the worst by 3.9 eV. Sorted afterwards, those with a face that is said to be made neutral by a partly filled plane, or with a warning of a field, did no better than predicting no change, and those with a gap of over 6 eV were about 1.2 eV off. The work and the dipole are unchecked. About a fifth of the library was added after this comparison: most of its magnets, ordered alloys and semimetals, every crystal of over 24 atoms, and those with Pr, Nd or a noble gas.", "properties": {"valence offset": {"bar": "missed, with a mean error in a change of 0.92 eV, against a bar of 0.35 and 1.76 for predicting no change", "least_change_taken_as_resolved": "0.95 eV"}, "conduction offset": {"bar": "missed, with a mean error in a change of 0.70 eV, against a bar of 0.35 and 1.42 for predicting no change", "least_change_taken_as_resolved": "0.95 eV"}}}, "known_limit": "Our DFT code often warns that a k-mesh, which is shifted off Γ, lacks the crystal's symmetry. For 107 bulk crystals with that warning, the HSE06 gaps were within 0.1 eV of VASP's. Its effect on the slabs is untested.", "warnings": ["Nothing tests how far the two crystals would react in time, or whether this interface could be grown. Other faces, endings or oxygen contents can give very different values."], "caution": "Some of these results are doubtful; see the notes after them.", "substrate": {"formula": "SrO", "space_group": "Fm-3m", "lattice_lengths_A": [5.149, 5.149, 5.149], "face": "(100)", "cells_in_the_ending": 1, "outer_planes_before_relaxing": "SrO, SrO at 2.6 Å", "on_the_relaxed_bare_face": "each element's outermost atom lies at a depth of 0.0 Å for Sr and 0.1 Å for O", "hse06_gap_eV": 4.77, "r2scan_rvv10_gap_without_spin_orbit_coupling_eV": 3.75, "spin_orbit_coupling_included": true, "bare_ionisation_energy_eV": 4.81, "bare_electron_affinity_eV": 0.04}, "film": {"formula": "BaSiN2", "space_group": "Cmce", "lattice_lengths_A": [5.599, 11.371, 7.574], "face": "(010)", "cells_in_the_ending": 1, "outer_planes_before_relaxing": "Ba₂, N₄ at 0.7 Å, Si₂ at 1.3 Å, Si₂ at 2.4 Å", "on_the_relaxed_bare_face": "each element's outermost atom lies at a depth of 0.0 Å for Ba, 0.8 Å for N and 1.3 Å for Si", "note": "The lattice lengths are the unstrained crystal's, and the bare levels the strained film's.", "hse06_gap_eV": 4.14, "r2scan_rvv10_gap_without_spin_orbit_coupling_eV": 3.4, "spin_orbit_coupling_included": true, "bare_ionisation_energy_eV": 1.62, "bare_electron_affinity_eV": -2.52}, "fit": "2 cells of BaSiN₂(010) on 6 of SrO(100), with [001] along [011], in 79.5 Å² and 212 atoms; the film is strained by −2.5% and −3.9% in the plane and +3.5% along its normal", "values": {"valence_offset_eV": 2.38, "conduction_offset_eV": 1.74, "work_of_separation_J_per_m2": 0.57, "shortest_distance_across_A": 2.77, "interface_dipole_eV": -0.81, "alignment": "staggered (type II), with the lower conduction edge in SrO and the higher valence edge in BaSiN₂"}, "standard_errors": {}, "definitions": {"valence_offset_eV": "The film's valence edge less the substrate's.", "conduction_offset_eV": "The film's conduction edge less the substrate's.", "work_of_separation_J_per_m2": "The energy to part the interface into two relaxed slabs, with the film still strained.", "shortest_distance_across_A": "The shortest distance between an atom of the substrate and one of the film.", "interface_dipole_eV": "How far joining raises the film's levels against the substrate's, from where a common vacuum level puts them."}, "search": ["the learned potential PET-MAD, with D3's dispersion, relaxed 32 placings, and has a work of separation of 0.57 J/m² for this one", "SrO ends, before relaxing and in one cell of its face, in SrO, SrO at 2.6 Å", "BaSiN₂ ends, before relaxing and in one cell of its face, in Ba₂, N₄ at 0.7 Å, Si₂ at 1.3 Å, Si₂ at 2.4 Å"], "other_endings": [], "bonding": "shortest distance across 2.77 Å (Ba–O, the film's atom first); contacts within 1.17 times their covalent radii and 0.7 Å of both atoms' shortest: Ba–O 5.0 per nm² at 2.77–3.07 Å, N–Sr 1.3 per nm² at 3.05 Å, Ba–Sr 6.3 per nm² at 3.29–3.46 Å", "structure": {"cell_A": [[7.282, 0.0, 0.0], [0.0, 10.922, 0.0], [0.0, 0.0, 53.76]], "symbols": "Sr O Sr O Sr O Sr O Sr O Sr O Sr O Sr O Sr O Sr O Sr O Sr O Sr O Sr O Sr O Sr O Sr O Sr O Sr O Sr O Sr O Sr O Sr O Sr O Sr O Sr O Sr O Sr O Sr O Sr O Sr O Sr O Sr O Sr O Sr O Sr O Sr O Sr O Sr O Sr O Sr O Sr O Ba Ba N N N N Si Si Si Si N N N N Ba Ba Ba Ba N N N N Si Si Si Si N N N N Ba Ba Ba Ba N N N N Si Si Si Si N N N N Ba Ba Ba Ba N N N N Si Si Si Si N N N N Ba Ba Ba Ba N N N N Si Si Si Si N N N N Ba Ba Ba Ba N N N N Si Si Si Si N N N N Ba Ba Ba Ba N N N N Si Si Si Si N N N N Ba Ba Ba Ba N N N N Si Si Si Si N N N N Ba Ba", "substrate_atoms": 84, "positions_from_the_learned_potential_A": [[7.28, 0.0, 7.03], [1.82, 1.82, 7.1], [1.82, 1.82, 9.58], [7.28, 0.0, 9.58], [0.0, 0.0, 12.16], [1.82, 1.82, 12.16], [1.82, 1.82, 14.73], [0.0, 0.0, 14.73], [0.0, 0.0, 17.31], [1.82, 1.82, 17.31], [1.86, 1.83, 19.87], [0.03, 10.92, 19.88], [0.05, 0.01, 22.28], [1.8, 1.85, 22.45], [7.28, 3.64, 7.03], [1.82, 5.46, 7.1], [1.82, 5.46, 9.58], [7.28, 3.64, 9.58], [-0.0, 3.64, 12.16], [1.82, 5.46, 12.16], [1.82, 5.46, 14.73], [-0.0, 3.64, 14.73], [-0.0, 3.64, 17.31], [1.82, 5.46, 17.31], [1.86, 5.47, 19.89], [0.01, 3.64, 19.89], [0.01, 3.64, 22.3], [1.79, 5.52, 22.35], [7.28, 7.28, 7.03], [1.82, 9.1, 7.1], [1.82, 9.1, 9.58], [7.28, 7.28, 9.58], [-0.0, 7.28, 12.16], [1.82, 9.1, 12.16], [1.82, 9.1, 14.73], [-0.0, 7.28, 14.73], [-0.0, 7.28, 17.31], [1.82, 9.1, 17.31], [1.86, 9.08, 19.89], [7.26, 7.29, 19.88], [7.24, 7.28, 22.28], [1.8, 9.01, 22.43], [3.64, 0.0, 7.03], [5.46, 1.82, 7.1], [5.46, 1.82, 9.58], [3.64, 0.0, 9.58], [3.64, -0.0, 12.16], [5.46, 1.82, 12.16], [5.46, 1.82, 14.73], [3.64, -0.0, 14.73], [3.64, -0.0, 17.31], [5.46, 1.82, 17.31], [5.42, 1.82, 19.89], [3.61, 10.92, 19.94], [3.62, 0.02, 22.61], [5.5, 1.78, 22.34], [3.64, 3.64, 7.03], [5.46, 5.46, 7.1], [5.46, 5.46, 9.58], [3.64, 3.64, 9.58], [3.64, 3.64, 12.16], [5.46, 5.46, 12.16], [5.46, 5.46, 14.73], [3.64, 3.64, 14.73], [3.64, 3.64, 17.31], [5.46, 5.46, 17.31], [5.43, 5.45, 19.87], [3.64, 3.64, 19.93], [3.65, 3.64, 22.63], [5.5, 5.42, 22.45], [3.64, 7.28, 7.03], [5.46, 9.1, 7.1], [5.46, 9.1, 9.58], [3.64, 7.28, 9.58], [3.64, 7.28, 12.16], [5.46, 9.1, 12.16], [5.46, 9.1, 14.73], [3.64, 7.28, 14.73], [3.64, 7.28, 17.31], [5.46, 9.1, 17.31], [5.43, 9.12, 19.88], [3.68, 7.28, 19.95], [3.67, 7.26, 22.57], [5.5, 9.19, 22.44], [2.19, 4.94, 46.73], [5.14, 2.21, 46.73], [4.77, 4.94, 45.81], [2.55, 2.2, 45.81], [0.02, 3.57, 45.89], [0.02, 6.3, 45.9], [6.47, 4.94, 45.32], [0.85, 2.21, 45.32], [4.44, 4.94, 44.07], [2.89, 7.67, 44.07], [3.66, 6.3, 43.41], [3.66, 3.57, 43.41], [6.12, 4.94, 43.58], [1.2, 2.21, 43.58], [1.34, 4.94, 42.71], [5.98, 7.67, 42.71], [2.32, 2.2, 40.81], [5.0, 4.95, 40.81], [4.82, 2.2, 39.94], [2.49, 4.94, 39.94], [0.02, 6.3, 40.06], [0.01, 3.57, 40.06], [6.5, 2.21, 39.43], [0.81, 4.94, 39.43], [4.45, 7.67, 38.22], [2.86, 4.94, 38.21], [3.66, 3.57, 37.58], [3.65, 6.3, 37.58], [6.14, 2.21, 37.7], [1.18, 4.93, 37.7], [1.35, 7.67, 36.83], [5.96, 4.93, 36.83], [2.32, 4.93, 34.93], [5.0, 2.22, 34.93], [4.82, 4.93, 34.06], [2.49, 2.21, 34.06], [0.02, 3.57, 34.17], [0.01, 6.3, 34.18], [6.5, 4.94, 33.54], [0.81, 2.2, 33.54], [4.45, 4.94, 32.33], [2.86, 7.67, 32.33], [3.66, 6.3, 31.7], [3.65, 3.57, 31.7], [6.14, 4.94, 31.82], [1.18, 2.2, 31.82], [1.35, 4.94, 30.95], [5.96, 7.66, 30.95], [2.31, 2.21, 29.05], [4.99, 4.92, 29.06], [4.77, 2.23, 28.1], [2.52, 4.89, 28.12], [0.06, 6.29, 28.35], [0.0, 3.57, 28.32], [6.47, 2.21, 27.66], [0.82, 4.92, 27.67], [4.49, 7.65, 26.47], [2.83, 4.92, 26.36], [3.65, 3.57, 25.67], [3.65, 6.32, 25.81], [6.17, 2.2, 25.93], [1.13, 4.93, 25.94], [1.47, 7.73, 25.16], [5.9, 5.0, 25.14], [2.19, 10.4, 46.73], [5.14, 7.67, 46.73], [4.77, 10.4, 45.81], [2.55, 7.66, 45.81], [0.02, 9.03, 45.89], [0.02, 0.84, 45.9], [6.47, 10.4, 45.32], [0.85, 7.67, 45.32], [4.44, 10.4, 44.07], [2.89, 2.21, 44.07], [3.66, 0.84, 43.41], [3.66, 9.03, 43.41], [6.12, 10.4, 43.58], [1.2, 7.67, 43.58], [1.34, 10.4, 42.71], [5.98, 2.21, 42.71], [2.32, 7.66, 40.81], [5.0, 10.41, 40.81], [4.82, 7.66, 39.94], [2.49, 10.4, 39.94], [0.02, 0.84, 40.06], [0.01, 9.03, 40.06], [6.5, 7.67, 39.43], [0.81, 10.4, 39.43], [4.45, 2.21, 38.22], [2.86, 10.4, 38.21], [3.66, 9.03, 37.58], [3.65, 0.84, 37.58], [6.14, 7.67, 37.7], [1.18, 10.39, 37.7], [1.35, 2.21, 36.83], [5.96, 10.39, 36.83], [2.32, 10.39, 34.93], [5.0, 7.68, 34.93], [4.82, 10.39, 34.06], [2.49, 7.67, 34.06], [0.02, 9.03, 34.17], [0.01, 0.84, 34.18], [6.5, 10.4, 33.54], [0.81, 7.67, 33.54], [4.45, 10.4, 32.33], [2.86, 2.21, 32.33], [3.66, 0.84, 31.7], [3.65, 9.03, 31.7], [6.14, 10.4, 31.82], [1.18, 7.66, 31.82], [1.35, 10.4, 30.95], [5.96, 2.2, 30.95], [2.34, 7.66, 29.06], [4.97, 10.4, 29.06], [4.84, 7.62, 28.2], [2.47, 10.45, 28.19], [7.24, 0.84, 28.34], [0.02, 9.03, 28.36], [6.53, 7.65, 27.72], [0.78, 10.41, 27.71], [4.47, 2.21, 26.34], [2.82, 10.41, 26.45], [3.65, 9.02, 25.93], [3.65, 0.81, 25.76], [6.18, 7.66, 25.99], [1.12, 10.39, 25.98], [1.4, 2.15, 25.14], [5.85, 10.3, 25.16]], "relaxed_positions_A": [[7.28, 0.0, 7.03], [1.82, 1.82, 7.1], [1.82, 1.82, 9.58], [7.28, 0.0, 9.58], [0.0, 0.0, 12.16], [1.82, 1.82, 12.16], [1.82, 1.82, 14.73], [0.0, 0.0, 14.73], [0.0, 0.0, 17.31], [1.82, 1.82, 17.31], [1.86, 1.83, 19.87], [0.03, 10.92, 19.87], [0.04, 0.01, 22.28], [1.8, 1.85, 22.43], [7.28, 3.64, 7.03], [1.82, 5.46, 7.1], [1.82, 5.46, 9.58], [7.28, 3.64, 9.58], [0.0, 3.64, 12.16], [1.82, 5.46, 12.16], [1.82, 5.46, 14.73], [0.0, 3.64, 14.73], [0.0, 3.64, 17.31], [1.82, 5.46, 17.31], [1.86, 5.47, 19.88], [0.0, 3.64, 19.88], [0.01, 3.64, 22.29], [1.8, 5.51, 22.32], [7.28, 7.28, 7.03], [1.82, 9.1, 7.1], [1.82, 9.1, 9.58], [7.28, 7.28, 9.58], [0.0, 7.28, 12.16], [1.82, 9.1, 12.16], [1.82, 9.1, 14.73], [0.0, 7.28, 14.73], [0.0, 7.28, 17.31], [1.82, 9.1, 17.31], [1.86, 9.08, 19.89], [7.26, 7.29, 19.87], [7.24, 7.28, 22.28], [1.79, 9.02, 22.41], [3.64, 0.0, 7.03], [5.46, 1.82, 7.1], [5.46, 1.82, 9.58], [3.64, 0.0, 9.58], [3.64, 0.0, 12.16], [5.46, 1.82, 12.16], [5.46, 1.82, 14.73], [3.64, 0.0, 14.73], [3.64, 0.0, 17.31], [5.46, 1.82, 17.31], [5.42, 1.82, 19.88], [3.61, 10.92, 19.92], [3.61, 0.01, 22.61], [5.49, 1.78, 22.32], [3.64, 3.64, 7.03], [5.46, 5.46, 7.1], [5.46, 5.46, 9.58], [3.64, 3.64, 9.58], [3.64, 3.64, 12.16], [5.46, 5.46, 12.16], [5.46, 5.46, 14.73], [3.64, 3.64, 14.73], [3.64, 3.64, 17.31], [5.46, 5.46, 17.31], [5.43, 5.45, 19.87], [3.64, 3.64, 19.9], [3.64, 3.64, 22.64], [5.49, 5.42, 22.43], [3.64, 7.28, 7.03], [5.46, 9.1, 7.1], [5.46, 9.1, 9.58], [3.64, 7.28, 9.58], [3.64, 7.28, 12.16], [5.46, 9.1, 12.16], [5.46, 9.1, 14.73], [3.64, 7.28, 14.73], [3.64, 7.28, 17.31], [5.46, 9.1, 17.31], [5.43, 9.12, 19.89], [3.67, 7.28, 19.92], [3.68, 7.27, 22.6], [5.5, 9.18, 22.42], [2.18, 4.93, 46.72], [5.13, 2.2, 46.73], [4.76, 4.93, 45.81], [2.55, 2.2, 45.81], [0.01, 3.57, 45.89], [0.01, 6.3, 45.89], [6.46, 4.94, 45.31], [0.85, 2.2, 45.31], [4.43, 4.94, 44.06], [2.88, 7.67, 44.06], [3.65, 6.3, 43.4], [3.66, 3.57, 43.41], [6.12, 4.94, 43.57], [1.19, 2.2, 43.57], [1.34, 4.93, 42.71], [5.97, 7.67, 42.71], [2.31, 2.2, 40.81], [4.99, 4.95, 40.8], [4.81, 2.2, 39.94], [2.49, 4.93, 39.94], [0.01, 6.3, 40.05], [0.01, 3.57, 40.05], [6.5, 2.2, 39.42], [0.8, 4.93, 39.42], [4.44, 7.66, 38.21], [2.86, 4.93, 38.21], [3.65, 3.57, 37.58], [3.65, 6.3, 37.58], [6.13, 2.2, 37.69], [1.17, 4.93, 37.69], [1.35, 7.67, 36.83], [5.95, 4.93, 36.83], [2.31, 4.93, 34.92], [4.99, 2.22, 34.92], [4.81, 4.93, 34.06], [2.49, 2.2, 34.06], [0.01, 3.57, 34.17], [0.01, 6.3, 34.17], [6.5, 4.93, 33.54], [0.8, 2.2, 33.54], [4.44, 4.93, 32.33], [2.86, 7.66, 32.33], [3.65, 6.3, 31.7], [3.65, 3.57, 31.7], [6.13, 4.93, 31.81], [1.17, 2.2, 31.81], [1.35, 4.94, 30.94], [5.95, 7.66, 30.94], [2.31, 2.21, 29.04], [4.99, 4.92, 29.04], [4.78, 2.23, 28.11], [2.51, 4.9, 28.12], [0.05, 6.3, 28.32], [0.0, 3.57, 28.3], [6.47, 2.21, 27.66], [0.82, 4.92, 27.66], [4.48, 7.65, 26.45], [2.82, 4.92, 26.36], [3.65, 3.57, 25.7], [3.65, 6.32, 25.8], [6.17, 2.2, 25.92], [1.13, 4.93, 25.93], [1.45, 7.73, 25.17], [5.89, 5.0, 25.15], [2.18, 10.4, 46.72], [5.13, 7.66, 46.73], [4.76, 10.4, 45.81], [2.55, 7.66, 45.81], [0.01, 9.03, 45.89], [0.01, 0.84, 45.89], [6.46, 10.4, 45.31], [0.85, 7.66, 45.31], [4.43, 10.4, 44.06], [2.88, 2.2, 44.06], [3.65, 0.84, 43.4], [3.66, 9.03, 43.41], [6.12, 10.4, 43.57], [1.19, 7.67, 43.57], [1.34, 10.4, 42.71], [5.97, 2.21, 42.71], [2.31, 7.66, 40.81], [4.99, 10.41, 40.8], [4.81, 7.66, 39.94], [2.49, 10.4, 39.94], [0.01, 0.84, 40.05], [0.01, 9.03, 40.05], [6.5, 7.67, 39.42], [0.8, 10.39, 39.42], [4.44, 2.2, 38.21], [2.86, 10.4, 38.21], [3.65, 9.03, 37.58], [3.65, 0.84, 37.58], [6.13, 7.66, 37.69], [1.17, 10.39, 37.69], [1.35, 2.21, 36.83], [5.95, 10.39, 36.83], [2.31, 10.39, 34.92], [4.99, 7.68, 34.92], [4.81, 10.39, 34.06], [2.49, 7.67, 34.06], [0.01, 9.03, 34.17], [0.01, 0.84, 34.17], [6.5, 10.4, 33.54], [0.8, 7.66, 33.54], [4.44, 10.4, 32.33], [2.86, 2.2, 32.33], [3.65, 0.84, 31.7], [3.65, 9.03, 31.7], [6.13, 10.4, 31.81], [1.17, 7.66, 31.81], [1.35, 10.4, 30.94], [5.95, 2.2, 30.94], [2.33, 7.66, 29.05], [4.97, 10.4, 29.05], [4.83, 7.63, 28.19], [2.47, 10.44, 28.18], [7.25, 0.84, 28.32], [0.01, 9.03, 28.33], [6.52, 7.65, 27.7], [0.78, 10.41, 27.69], [4.47, 2.21, 26.34], [2.82, 10.41, 26.44], [3.65, 9.03, 25.91], [3.65, 0.82, 25.77], [6.17, 7.66, 25.96], [1.13, 10.4, 25.96], [1.4, 2.16, 25.16], [5.85, 10.31, 25.17]], "largest_force_eV_per_A": 0.012}, "notes_on_the_results": {"warnings": ["Alone, the slab of BaSiN₂ has states deep in its gap, as a face that isn't fully reconstructed does. Its bare levels, the dipole and the work may therefore be far from a real surface's, and so may the line-up where the crystals hardly bond."]}, "run_times": ["structure search with the learned potential PET-MAD and D3 (212 atoms): 434 s on 16 vCPUs (AMD EPYC).", "r²SCAN+rVV10 potentials and edges of a bulk crystal in our DFT code, 2 runs (2 to 16 atoms): 5 to 6 s each on 16 vCPUs (AMD EPYC, Intel Xeon).", "HSE06 band edges of a bulk crystal in our DFT code, 2 runs (2 to 16 atoms): 6 to 11 s each on 16 vCPUs (Intel Xeon).", "r²SCAN+rVV10 relaxation of a slab in our DFT code, 3 runs (84 to 212 atoms): 48 to 404 s each on 16 vCPUs (AMD EPYC, Intel Xeon).", "r²SCAN+rVV10 single point of a slab in our DFT code, 3 runs (84 to 212 atoms): 36 to 251 s each on 16 vCPUs (AMD EPYC, Intel Xeon)."]}